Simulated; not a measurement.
{"formula": "LaMg5Ru2", "space_group": "P4_2/ncm", "property": "Bader charges", "method": {"name": "r²SCAN, with Bader's analysis of the density", "program": "our DFT code", "known_error": "In our tests on over 100 crystals, our DFT code's and VASP's mean charges of an element differed by 0.01 e in the median, and by about 0.3 e at most, in perchlorates, where our DFT code's match a calculation with all the electrons."}, "notes": ["A Bader charge is not an oxidation state: in a salt it's usually smaller, and in an alloy it also counts how the atoms share the space.", "Our own script averages the atoms' charges, and gives any maximum of the density on a bond between two like atoms of a non-metal or metalloid to those atoms.", "Electrons between the atoms, as in an electride, count as an atom's unless the density has a maximum there."], "structure": {"origin_choice": 2, "cell": {"a": 9.739, "c": 7.123}, "sites": [["La", "4e", 0.25, 0.25, 0.0957], ["Mg", "4c", 0, 0, 0.5], ["Mg", "16j", 0.0504, 0.7081, 0.6528], ["Ru", "8i", 0.0727, 0.0727, 0.1523]], "relaxed_in": "r²SCAN", "starting_structure": "a guess, made by putting other elements into another crystal's structure, and relaxing or resizing it with learned potentials"}, "values": {"mean_charges_e": {"La": 0.84, "Mg": 1.33, "Ru": -3.74}, "mean_basin_volumes_Å3": {"La": 24.5, "Mg": 9.3, "Ru": 48.8}}, "ground_state": {"method": "r²SCAN", "program": "our DFT code", "energy_above_hull_meV_per_atom": 24, "magnetic_order": "none"}, "run_times": {"this_property": ["Our DFT code, r²SCAN single point with Bader charges (32 atoms, 175 k-points): 88 s on 16 vCPUs (Intel Xeon)."]}}